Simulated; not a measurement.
{"material": "Pm-3m HoRh(110) on I-42m Cu₂CdSiTe₄(110)", "family": "metals on semiconductors and insulators", "design": {"substrate": "Cu2CdSiTe4", "film": "HoRh", "fit": 1}, "method": "One abrupt interface between two stoichiometric slabs in vacuum, at 0 K, with the film strained to the substrate. Indices are on the axes of each space group's standard setting. Each crystal was relaxed beforehand in r²SCAN+rVV10 in VASP. The learned potential PET-MAD ranked its faces and endings, and with D3 chose the arrangement, and but for magnetic metals and some other magnets set the film's thinning and inner displacements and each slab's far face, which DFT holds as they are. r²SCAN+rVV10 in our DFT code (PAW, 480 eV, dipole correction) relaxed up to 6 Å on each side of the interface, and the same atoms of each slab alone, for up to three pairs of endings. The values are those of the pair with the highest work of separation less the cost of its two cuts, which is the potential's less what the bare slabs gain in DFT. Band edges are those of the unstrained bulk crystals in HSE06, plus any spin–orbit shift from r²SCAN in VASP, lined up by the atoms' potentials in each slab's middle, and followed to the interface along any field there.", "check_against_measurements": {"summary": "The barriers were compared with published measurements on 249 pairs, whatever face was measured and with a pair's two barriers related by its measured gap, and were 0.45 eV off for electrons and 0.53 for holes (root mean square), with the largest misses on wide gaps. Their differences between two substrates under one metal beat predicting none, though for electrons only narrowly without the gaps of over 5 eV, but those between two metals on one substrate didn't: they were 0.44 eV off against 0.38, though 70% of those measured at 0.2 eV or more had the right sign. The works were compared with those of 62 pairs, mostly from liquid drops on ceramics or glass and then raised by 28% (the median by which the solid metals' calculated surface energies exceed their liquids' measured surface tensions), and were 0.76 J/m² too high on average, most of all on nitrides, SiC and diamond, and their differences were worse than predicting none (1.04 against 0.54 J/m²). The dipole is unchecked. Where two metals' barriers were calculated to differ by 0.65 eV or more, the measured difference was typically a third of that, so a ranking of metals is the calculation's, and may not hold in real contacts. The 25 electron barriers that were calculated at 0.6 eV or less, with 1.5 eV or more for holes, were 0.5 eV too low on average. About a fifth of the library was added after this comparison: most of its magnets, ordered alloys and semimetals, every crystal of over 24 atoms, and those with Pr, Nd or a noble gas. Eleven electron barriers with those metals, seven of them Cr's, were then 0.77 eV off, or 0.43 without Cr on BN, which was 2.2 eV too low. Three more were stopped unfinished.", "properties": {"electron barrier": {"bar": "missed, with an error in a change of substrate of 0.63 eV, against a bar of 0.40 and 1.31 for predicting no change", "least_change_taken_as_resolved": "0.65 eV"}, "hole barrier": {"bar": "missed, with an error in a change of substrate of 0.80 eV, against a bar of 0.40 and 1.71 for predicting no change", "least_change_taken_as_resolved": "0.8 eV"}}, "failed": {"a barrier's change between two metals on one substrate": "an error of 0.44 eV, against a bar of 0.40 and 0.38 for predicting no change", "work of separation": "an error in a change of 1.04 J/m², against a bar of 0.45 and 0.54 for predicting no change"}}, "known_limit": "Against measurements of liquid metals on crystals with a gap, this method's works of separation did worse than predicting no change. They are those of ideal, clean faces, and can be many times the measured ones, above all on diamond, SiC and nitrides. Where our DFT code holds a lanthanide's 4f shell in the core, it uses pslibrary's PAW files with an added f projector. That projector was set by agreement with VASP, so a repeat in VASP isn't wholly independent. Our DFT code often warns that a k-mesh, which is shifted off Γ, lacks the crystal's symmetry. For 107 bulk crystals with that warning, the HSE06 gaps were within 0.1 eV of VASP's. Its effect on the slabs is untested.", "warnings": ["The 4f electrons of Ho are held in the core, as for a trivalent atom, by pslibrary's PAW files with an added f projector that was set by agreement with VASP.", "Nothing tests how far the two crystals would react in time, or whether this interface could be grown. Other faces, endings or oxygen contents can give very different values."], "caution": "Some of these results are doubtful; see the notes after them.", "substrate": {"formula": "Cu2CdSiTe4", "space_group": "I-42m", "lattice_lengths_A": [6.119, 6.119, 11.788], "face": "(110)", "cells_in_the_ending": 1, "outer_planes_before_relaxing": "CuTe, CdSiTe₂ at 2.2 Å (the cut goes through a plane of Cu₂Te₂, and leaves it partly filled, with CuTe)", "on_the_relaxed_bare_face": "each element's outermost atom lies at a depth of 0.0 Å for Te, 0.8 Å for Cu, 2.1 Å for Si and 2.8 Å for Cd", "hse06_gap_eV": 1.14, "r2scan_rvv10_gap_without_spin_orbit_coupling_eV": 0.75, "spin_orbit_coupling_included": true, "bare_ionisation_energy_eV": 5.28, "bare_electron_affinity_eV": 4.14}, "film": {"formula": "HoRh", "space_group": "Pm-3m", "lattice_lengths_A": [3.374, 3.374, 3.374], "face": "(110)", "cells_in_the_ending": 1, "outer_planes_before_relaxing": "HoRh, HoRh at 2.4 Å", "on_the_relaxed_bare_face": "each element's outermost atom lies at a depth of 0.0 Å for Ho and 0.3 Å for Rh", "note": "The lattice lengths are the unstrained crystal's, and the bare levels the strained film's.", "bare_work_function_eV": 3.68}, "fit": "6 cells of HoRh(110) on 2 of Cu₂CdSiTe₄(110), with [1-12] along [1-10], in 102.0 Å² and 156 atoms; the film is strained by +4.7% and +0.9% in the plane and −2.9% along its normal", "values": {"electron_barrier_eV": 0.64, "hole_barrier_eV": 0.5, "work_of_separation_J_per_m2": 1.73, "shortest_distance_across_A": 2.46, "interface_dipole_eV": -1.09}, "standard_errors": {}, "definitions": {"electron_barrier_eV": "The substrate's conduction edge less the Fermi level.", "hole_barrier_eV": "The Fermi level less the substrate's valence edge.", "work_of_separation_J_per_m2": "The energy to part the interface into two relaxed slabs, with the film still strained.", "shortest_distance_across_A": "The shortest distance between an atom of the substrate and one of the film.", "interface_dipole_eV": "How far joining raises the film's levels against the substrate's, from where a common vacuum level puts them."}, "search": ["the learned potential PET-MAD, with D3's dispersion, relaxed 32 placings, and has a work of separation of 1.74 J/m² for this one", "Cu₂CdSiTe₄ ends, before relaxing and in one cell of its face, in CuTe, CdSiTe₂ at 2.2 Å (the cut goes through a plane of Cu₂Te₂, and leaves it partly filled, with CuTe)", "HoRh ends, before relaxing and in one cell of its face, in HoRh, HoRh at 2.4 Å", "the potential has no spin, and was given Y in place of Ho"], "other_endings": [], "bonding": "shortest distance across 2.46 Å (Rh–Cu, the film's atom first); contacts within 1.17 times their covalent radii and 0.7 Å of both atoms' shortest: Rh–Cu 2.9 per nm² at 2.46–2.62 Å, Rh–Te 2.9 per nm² at 2.57–2.91 Å, Rh–Cd 1.0 per nm² at 2.67 Å, Ho–Cu 3.9 per nm² at 2.83–2.98 Å, Ho–Te 7.8 per nm² at 2.97–3.57 Å, Ho–Cd 2.0 per nm² at 3.14–3.40 Å, Ho–Si 1.0 per nm² at 3.52 Å", "structure": {"cell_A": [[5.121, 6.976, 0.0], [-9.502, 6.976, 0.0], [0.0, 0.0, 50.4]], "symbols": "Cu Te Cd Si Te Te Te Cu Cu Te Cd Si Te Te Te Cu Cu Te Cd Si Te Te Te Cu Cu Te Cd Si Te Te Te Cu Cu Te Cd Si Te Te Te Cu Cu Te Cd Si Te Te Te Cu Cu Te Cd Si Te Te Te Cu Cu Te Cd Si Te Te Te Cu Cu Te Cd Si Te Te Te Cu Cu Te Cd Si Te Te Te Cu Cu Te Cd Si Te Te Te Cu Cu Te Cd Si Te Te Te Cu Ho Rh Ho Rh Ho Rh Ho Rh Ho Rh Ho Rh Ho Rh Ho Rh Ho Rh Ho Rh Ho Rh Ho Rh Ho Rh Ho Rh Ho Rh Ho Rh Ho Rh Ho Rh Ho Rh Ho Rh Ho Rh Ho Rh Ho Rh Ho Rh Ho Rh Ho Rh Ho Rh Ho Rh Ho Rh Ho Rh", "substrate_atoms": 96, "positions_from_the_learned_potential_A": [[-5.2, 7.5, 7.73], [-2.98, 7.97, 6.91], [-6.4, 10.38, 9.73], [-2.2, 6.98, 9.03], [-7.03, 7.69, 9.31], [-4.03, 11.44, 8.86], [-3.38, 7.93, 11.11], [-3.44, 10.53, 11.18], [-5.72, 6.96, 11.4], [1.24, 4.43, 11.53], [-2.19, 6.98, 13.49], [2.56, 3.49, 13.49], [-4.48, 11.12, 13.49], [-6.83, 7.92, 13.49], [1.28, 4.43, 15.48], [-5.85, 6.98, 15.66], [-3.29, 10.46, 15.66], [-3.47, 7.92, 15.83], [2.56, 3.49, 17.82], [-2.19, 6.98, 17.82], [-7.04, 7.64, 17.82], [-4.27, 11.41, 17.82], [-3.47, 7.92, 19.81], [-3.29, 10.46, 19.98], [-5.85, 6.98, 19.98], [1.28, 4.43, 20.16], [-2.19, 6.98, 22.15], [2.56, 3.49, 22.15], [-4.48, 11.12, 22.15], [-6.83, 7.92, 22.15], [1.28, 4.43, 24.13], [-5.85, 6.98, 24.31], [-3.29, 10.46, 24.31], [-3.47, 7.92, 24.49], [2.56, 3.49, 26.47], [-2.19, 6.98, 26.47], [-7.04, 7.64, 26.47], [-4.27, 11.41, 26.47], [-3.4, 7.88, 28.59], [-3.2, 10.42, 28.59], [-5.85, 7.09, 28.69], [1.2, 4.59, 28.58], [-0.62, 1.68, 31.37], [-6.8, 10.49, 30.29], [-4.37, 10.88, 30.88], [-7.05, 8.07, 30.81], [1.49, 4.69, 32.11], [-3.0, 2.29, 32.31], [2.11, 7.5, 7.73], [-0.79, 0.99, 6.91], [-4.21, 3.41, 9.73], [5.11, 6.98, 9.03], [0.28, 7.69, 9.31], [-1.84, 4.47, 8.86], [-1.19, 0.95, 11.11], [-1.25, 3.55, 11.18], [1.59, 6.96, 11.4], [-0.95, 11.4, 11.53], [5.12, 6.98, 13.49], [0.37, 10.46, 13.49], [-2.29, 4.15, 13.49], [0.48, 7.92, 13.49], [-0.91, 11.41, 15.48], [1.47, 6.98, 15.66], [-1.1, 3.49, 15.66], [-1.28, 0.94, 15.83], [-4.75, 3.49, 17.82], [5.12, 6.98, 17.82], [0.27, 7.64, 17.82], [-2.08, 4.43, 17.82], [3.84, 7.92, 19.81], [-1.1, 3.49, 19.98], [1.47, 6.98, 19.98], [-6.03, 4.43, 20.16], [5.12, 6.98, 22.15], [0.37, 10.46, 22.15], [-2.29, 4.15, 22.15], [0.48, 7.92, 22.15], [-6.03, 4.43, 24.13], [1.47, 6.98, 24.31], [-1.1, 3.49, 24.31], [3.84, 7.92, 24.49], [-4.75, 3.49, 26.47], [-0.0, 0.0, 26.47], [0.27, 7.64, 26.47], [-2.08, 4.43, 26.47], [3.86, 7.82, 28.56], [-1.06, 3.39, 28.66], [1.38, 7.16, 28.75], [-6.03, 4.53, 28.64], [-2.91, 7.42, 31.53], [-4.72, 3.63, 30.64], [-2.28, 4.38, 30.77], [0.28, 8.07, 31.0], [-6.28, 5.11, 32.06], [-4.46, 13.17, 31.94], [-3.73, 4.4, 43.49], [-2.81, 7.31, 43.24], [-4.46, 6.73, 41.08], [-2.08, 4.98, 41.16], [-3.73, 4.4, 38.73], [-2.81, 7.31, 38.73], [-4.47, 6.78, 36.45], [-2.11, 5.01, 36.31], [-3.81, 4.51, 33.95], [-2.93, 7.29, 34.21], [-8.48, 7.89, 43.49], [1.94, 3.82, 43.24], [0.29, 3.24, 41.08], [-6.84, 8.47, 41.16], [-8.48, 7.89, 38.73], [1.94, 3.82, 38.73], [0.26, 3.26, 36.41], [-6.82, 8.48, 36.35], [-8.44, 7.9, 33.97], [1.99, 3.58, 34.36], [-0.44, 5.57, 43.49], [0.48, 8.47, 43.24], [-1.17, 7.89, 41.08], [1.21, 6.14, 41.16], [-0.44, 5.57, 38.73], [0.48, 8.47, 38.73], [-1.14, 7.88, 36.44], [1.2, 6.15, 36.29], [-0.61, 5.71, 33.92], [0.5, 8.42, 34.1], [-5.19, 9.06, 43.49], [-4.27, 11.96, 43.24], [-5.92, 11.38, 41.08], [-3.55, 9.63, 41.16], [-5.19, 9.05, 38.73], [-4.27, 11.96, 38.73], [-5.88, 11.37, 36.36], [-3.55, 9.61, 36.31], [-5.23, 9.05, 33.65], [-4.23, 11.9, 34.16], [2.85, 6.73, 43.49], [-1.35, 2.66, 43.24], [2.12, 9.06, 41.08], [4.5, 7.31, 41.16], [2.85, 6.73, 38.73], [-1.35, 2.66, 38.73], [2.13, 9.06, 36.33], [4.5, 7.3, 36.33], [2.91, 6.77, 33.9], [-1.33, 2.71, 34.13], [-1.9, 10.22, 43.49], [-6.11, 6.15, 43.24], [-2.63, 12.54, 41.08], [-0.25, 10.8, 41.16], [-1.9, 10.22, 38.73], [-6.11, 6.15, 38.73], [-2.63, 12.49, 36.37], [-0.25, 10.76, 36.31], [-1.92, 9.92, 33.96], [-6.12, 6.36, 34.35]], "relaxed_positions_A": [[-5.2, 7.5, 7.73], [-2.98, 7.97, 6.91], [-6.4, 10.38, 9.73], [-2.2, 6.98, 9.03], [-7.03, 7.69, 9.31], [-4.03, 11.44, 8.86], [-3.38, 7.93, 11.11], [-3.44, 10.53, 11.18], [-5.72, 6.96, 11.4], [1.24, 4.43, 11.53], [-2.19, 6.98, 13.49], [2.56, 3.49, 13.49], [-4.48, 11.12, 13.49], [-6.83, 7.92, 13.49], [1.28, 4.43, 15.48], [-5.85, 6.98, 15.66], [-3.29, 10.46, 15.66], [-3.47, 7.92, 15.83], [2.56, 3.49, 17.82], [-2.19, 6.98, 17.82], [-7.04, 7.64, 17.82], [-4.27, 11.41, 17.82], [-3.47, 7.92, 19.81], [-3.29, 10.46, 19.98], [-5.85, 6.98, 19.98], [1.28, 4.43, 20.16], [-2.19, 6.98, 22.15], [2.56, 3.49, 22.15], [-4.48, 11.12, 22.15], [-6.83, 7.92, 22.15], [1.28, 4.43, 24.13], [-5.85, 6.98, 24.31], [-3.29, 10.46, 24.31], [-3.47, 7.92, 24.49], [2.56, 3.49, 26.47], [-2.19, 6.98, 26.47], [-7.04, 7.64, 26.47], [-4.27, 11.41, 26.47], [-3.36, 7.87, 28.59], [-3.12, 10.4, 28.5], [-5.83, 7.13, 28.68], [1.23, 4.6, 28.61], [-0.64, 1.24, 31.36], [-6.76, 10.49, 30.31], [-4.32, 10.83, 30.72], [-7.07, 8.08, 30.81], [1.67, 4.75, 32.22], [-2.83, 2.29, 32.4], [2.11, 7.5, 7.73], [-0.79, 0.99, 6.91], [-4.21, 3.41, 9.73], [5.11, 6.98, 9.03], [0.28, 7.69, 9.31], [-1.84, 4.47, 8.86], [-1.19, 0.95, 11.11], [-1.25, 3.55, 11.18], [1.59, 6.96, 11.4], [-0.95, 11.4, 11.53], [5.12, 6.98, 13.49], [0.37, 10.46, 13.49], [-2.29, 4.15, 13.49], [0.48, 7.92, 13.49], [-0.91, 11.41, 15.48], [1.47, 6.98, 15.66], [-1.1, 3.49, 15.66], [-1.28, 0.94, 15.83], [-4.75, 3.49, 17.82], [5.12, 6.98, 17.82], [0.27, 7.64, 17.82], [-2.08, 4.43, 17.82], [3.84, 7.92, 19.81], [-1.1, 3.49, 19.98], [1.47, 6.98, 19.98], [-6.03, 4.43, 20.16], [5.12, 6.98, 22.15], [0.37, 10.46, 22.15], [-2.29, 4.15, 22.15], [0.48, 7.92, 22.15], [-6.03, 4.43, 24.13], [1.47, 6.98, 24.31], [-1.1, 3.49, 24.31], [3.84, 7.92, 24.49], [-4.75, 3.49, 26.47], [0.0, 0.0, 26.47], [0.27, 7.64, 26.47], [-2.08, 4.43, 26.47], [3.82, 7.9, 28.52], [-1.05, 3.46, 28.63], [1.36, 7.17, 28.79], [-5.99, 4.57, 28.64], [-2.88, 7.39, 31.58], [-4.69, 3.7, 30.66], [-2.23, 4.37, 30.8], [0.32, 8.15, 31.14], [-6.3, 5.07, 32.12], [-4.68, 12.78, 32.25], [-3.72, 4.38, 43.45], [-2.81, 7.28, 43.2], [-4.45, 6.7, 41.04], [-2.08, 4.95, 41.12], [-3.72, 4.38, 38.69], [-2.81, 7.28, 38.69], [-4.45, 6.75, 36.43], [-2.09, 4.98, 36.35], [-3.81, 4.48, 33.98], [-2.85, 7.2, 34.24], [-8.47, 7.86, 43.45], [1.94, 3.79, 43.2], [0.3, 3.21, 41.04], [-6.83, 8.44, 41.12], [-8.47, 7.86, 38.69], [1.94, 3.79, 38.69], [0.28, 3.23, 36.43], [-6.82, 8.42, 36.4], [-8.46, 7.82, 33.98], [2.0, 3.41, 34.39], [-0.43, 5.54, 43.45], [0.48, 8.44, 43.2], [-1.16, 7.86, 41.04], [1.21, 6.12, 41.12], [-0.43, 5.54, 38.69], [0.48, 8.44, 38.69], [-1.12, 7.85, 36.44], [1.18, 6.15, 36.33], [-0.59, 5.62, 33.94], [0.44, 8.38, 34.04], [-5.18, 9.03, 43.45], [-4.27, 11.93, 43.2], [-5.91, 11.35, 41.04], [-3.54, 9.6, 41.12], [-5.18, 9.03, 38.69], [-4.27, 11.93, 38.69], [-5.9, 11.33, 36.37], [-3.52, 9.53, 36.38], [-5.24, 8.98, 33.63], [-4.2, 11.62, 34.37], [2.86, 6.7, 43.45], [-1.35, 2.63, 43.2], [2.13, 9.03, 41.04], [4.5, 7.28, 41.12], [2.86, 6.7, 38.69], [-1.35, 2.63, 38.69], [2.13, 9.07, 36.33], [4.51, 7.3, 36.37], [2.88, 6.85, 34.03], [-1.25, 2.77, 34.23], [-1.89, 10.19, 43.45], [-6.1, 6.12, 43.2], [-2.62, 12.52, 41.04], [-0.25, 10.77, 41.12], [-1.89, 10.19, 38.69], [-6.1, 6.12, 38.69], [-2.61, 12.46, 36.37], [-0.23, 10.72, 36.32], [-1.94, 9.88, 34.0], [-6.11, 6.41, 34.36]], "largest_force_eV_per_A": 0.063}, "notes_on_the_results": {"warnings": ["Cu₂CdSiTe₄'s bare levels, and so the dipole, are those of its partly filled plane, and may be far from a real surface's. So may the line-up, where the crystals hardly bond.", "The joined cell has rearranged, moving an atom of Cu in Cu₂CdSiTe₄ by 2.8 Å, and another search could end elsewhere.", "The crystals have begun to react or mix, and the values include that. These atoms have lost at least half of their shortest bonds to their own crystal, and are bonded to the other: 2 Te of Cu₂CdSiTe₄ (from Cu to Rh) and 1 Cu of Cu₂CdSiTe₄ (from Te to Rh)."]}, "run_times": ["structure search with the learned potential PET-MAD and D3 (156 atoms): 337 s on 16 vCPUs (AMD EPYC).", "r²SCAN+rVV10 potentials and edges of a bulk crystal in our DFT code (8 atoms): 8 s on 16 vCPUs (AMD EPYC).", "HSE06 band edges of a bulk crystal in our DFT code (8 atoms): 15 s on 16 vCPUs (AMD EPYC).", "r²SCAN+rVV10 relaxation of a slab in our DFT code, 3 runs (60 to 156 atoms): 166 to 1,276 s each on 16 vCPUs (AMD EPYC, Intel Xeon).", "r²SCAN+rVV10 single point of a slab in our DFT code (156 atoms): 755 s on 60 vCPUs (Intel Xeon).", "r²SCAN+rVV10 single point of a slab in our DFT code, 2 runs (60 to 96 atoms): 91 to 212 s each on 16 vCPUs (AMD EPYC)."]}